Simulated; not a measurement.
{"formula": "MnAs4", "space_group": "C2/m", "property": "altermagnetism and spin splitting", "method": {"name": "r²SCAN", "program": "dft", "known_error": "Its classing of a given order agreed with a second analysis for all 137 antiferromagnets in our tests, so it is as sure as the calculated order and structure."}, "notes": ["The remaining notes are on the crystal's structure and ground state.", "r²SCAN can give a metal moments that are too large, or that the real one lacks, and can choose the wrong order."], "caution": "The crystal's structure or ground state is in some doubt; see the notes after the results.", "structure": {"cell": {"a": 10.935, "b": 3.893, "c": 5.259, "beta": 106.01}, "sites": [["Mn", "2a", 0, 0, 0], ["As", "4i", 0.2306, 0, 0.3377], ["As", "4i", 0.4404, 0, 0.2598]], "relaxed_in": "r²SCAN", "starting_structure": "a guess, made by putting other elements into another crystal's structure, and relaxing or resizing it with learned potentials"}, "values": {"is_altermagnet": false, "largest_spin_moment_within_a_sphere_μB": 3.81}, "ground_state": {"method": "r²SCAN", "program": "dft", "energy_above_hull_meV_per_atom": 74, "magnetic_order": "antiferromagnetic"}, "notes_on_the_results": {"notes": ["In the calculated order, spins are parallel out to 3.89 Å, and opposed in half of the Mn–Mn pairs at 5.26 Å and in half at 5.80 Å. The real crystal's pattern can be another.", "It isn't an altermagnet, since a translation takes one spin's atoms to the other's, which makes the two spins' bands the same at every k-point. None of the orders that were searched is one.", "The remaining notes are on the crystal's structure and ground state.", "In its magnetic order, a distortion shifts atoms by up to 0.01 Å, which is averaged out in the structure that is given."]}}